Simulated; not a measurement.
{"formula": "Rb3AgTe2", "space_group": "R-3c", "property": "orbital make-up of the electronic states", "method": {"name": "r²SCAN+rVV10, with Löwdin's projections of the states", "program": "our DFT code", "known_error": "In our tests on 61 crystals, our DFT code and VASP agreed within 0.05 eV on a centre and 1 point on a share nine times in ten, but another choice of orbitals often changes a share by 10 to 60% of itself, and typically moves a centre by 0.1 eV, or by 0.3 for an early metal's d and 0.7 for a metal's p."}, "notes": ["Our DFT code projects the states on free atoms' orbitals, made orthogonal by Löwdin's method, and our own script averages over energy, so counts and shares are approximate.", "A shell's centre is the mean energy of the middle 80% of its filled states, over all its element's atoms, and its marks are the means around their 10% and 90% points. Its count includes its share of the bonds, so a formally empty shell has one too.", "Energies are from the valence-band top, and states are counted down to −12 eV, or −17 for Rb 4p, Te 5s and Te 5p. A shell may have gaps between its marks, so its centre is a mean and needn't be a level. Weight in a distant band can pull a mark far out, and the centre too.", "The shares of the highest filled and the lowest empty state are means over any states that are degenerate with them. Those within 0.3 eV can differ, since a flatter band nearby can outweigh that state.", "These states are calculated without spin–orbit coupling, which would split Rb 4p and Te 5p.", "The remaining notes are on the crystal's structure and ground state.", "r²SCAN+rVV10 puts Cu's and Ag's filled d levels too high, so such a compound's gap is typically 0.6 to 1.1 eV too narrow, and can close.", "With spin–orbit coupling a gap in r²SCAN+rVV10 is usually too narrow, so it needn't be nearer the real one than the gap without."], "caution": "Some of these results are doubtful; see the notes after them.", "structure": {"cell": {"a": 9.766, "c": 19.964}, "sites": [["Rb", "18e", 0.2869, 0, 0.25], ["Ag", "6b", 0, 0, 0], ["Te", "12c", 0, 0, 0.1312]], "relaxed_in": "r²SCAN+rVV10", "starting_structure": "a guess, made by putting other elements into a known structure and scaling its cell"}, "values": {"filled_shells": {"Rb 4p": {"electrons_per_atom": 6.0, "centre_eV": -10.83, "lower_mark_eV": -11.0, "upper_mark_eV": -10.7}, "Ag 4d": {"electrons_per_atom": 9.9, "centre_eV": -3.32, "lower_mark_eV": -3.8, "upper_mark_eV": -2.7}, "Te 5s": {"electrons_per_atom": 1.8, "centre_eV": -9.25, "lower_mark_eV": -10.1, "upper_mark_eV": -8.5}, "Te 5p": {"electrons_per_atom": 5.2, "centre_eV": -0.59, "lower_mark_eV": -2.2, "upper_mark_eV": -0.1}}, "shares_within_0.3_eV_of_the_valence_band_top_percent": {"Te 5p": 88, "Ag 4d": 6, "the rest": 6}, "shares_within_0.3_eV_of_the_conduction_band_bottom_percent": {"Te 5s": 18, "Te 5p": 13, "Ag 4d": 4, "the rest": 65}, "shares_of_the_highest_filled_state_percent": {"Te 5p": 91, "Ag 4d": 6, "the rest": 3}, "shares_of_the_lowest_empty_state_percent": {"Te 5s": 20, "Te 5p": 9, "Ag 4d": 4, "the rest": 66}}, "ground_state": {"method": "r²SCAN+rVV10", "program": "our DFT code", "energy_above_hull_meV_per_atom": 40, "magnetic_order": "none"}, "notes_on_the_results": {"notes": ["The highest energy at which Rb 4p holds most of the states is −10.68 eV, and the next band begins 1.05 eV above that.", "The rest of the states lies in shells that aren't named, such as most elements' outer s, or in no orbital, as between the atoms. At the conduction-band bottom it is so large that the named shells are a poor description. Most metals' empty p shells aren't projected on, so their neighbours' counts and shares take in part of that weight."]}, "run_times": {"this_property": ["Our DFT code, r²SCAN+rVV10 single point with density of states (12 atoms, 4×4×4 k-mesh, 7×7×7 k-mesh for the density of states): 29 s on 16 vCPUs (AMD EPYC)."]}}